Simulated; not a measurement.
{"formula": "Ba5AlRh2O11", "space_group": "Pnma", "property": "magnetic ground state among collinear orders", "method": {"name": "r²SCAN", "program": "dft", "known_error": "On insulators without a U in our tests, it told rightly whether a magnet has a net moment or is an antiferromagnet in 124 of 135, missed measured ordered moments by 0.4 μB on average, and gave an order to 9 of 22 that really have none. Its competing phases and elements may have used any of our builds. Put on one zero, their energies agreed within 0.13 meV per atom in nine of ten, but about one magnetic run in fifty ended in another state."}, "notes": ["The moments are spins alone, and a site's is that within a sphere whose radius is about 0.4 of its atom's shortest bond. That holds only a third to three quarters of a 4d or 5d ion's spin.", "A label such as Rh1 counts that element's sites, in the structure's order."], "caution": "Some of these results are doubtful; see the notes after them.", "structure": {"cell": {"a": 18.73, "b": 5.767, "c": 11.069}, "sites": [["Ba", "4c", 0.0275, 0.25, 0.1052], ["Ba", "4c", 0.069, 0.25, 0.4729], ["Ba", "4c", 0.2479, 0.25, 0.8759], ["Ba", "4c", 0.3263, 0.25, 0.5517], ["Ba", "4c", 0.362, 0.25, 0.1945], ["Al", "4c", 0.1886, 0.25, 0.2426], ["Rh", "4c", 0.0664, 0.25, 0.793], ["Rh", "4c", 0.4357, 0.25, 0.7971], ["O", "4c", 0.1504, 0.25, 0.6901], ["O", "4c", 0.2291, 0.25, 0.1009], ["O", "4c", 0.2495, 0.25, 0.3607], ["O", "4c", 0.408, 0.25, 0.9637], ["O", "4c", 0.4699, 0.25, 0.624], ["O", "8d", 0.014, 0.0203, 0.6815], ["O", "8d", 0.1011, 0.0158, 0.9], ["O", "8d", 0.1359, 0.5006, 0.2558]], "relaxed_in": "r²SCAN", "starting_structure": "a guess, made by putting other elements into another crystal's structure, and relaxing or resizing it with learned potentials"}, "values": {"magnetic_order": "ferromagnetic", "kind_of_order_is_decided_in_this_method": false, "net_moment_μB_per_formula_unit": 3.0, "magnetisation_T": 0.12, "site_moments_μB": {"Rh1": 0.83, "Rh2": 0.58, "O1": 0.17, "O4": 0.21, "O5": 0.12, "O6": 0.08, "O7": 0.17}, "list_of_orders": [{"order": "parallel spins", "energy_meV_per_magnetic_atom": 0}, {"order": "spins opposed in none of the Rh1–Rh2 pairs at 2.64 Å, none of the Rh1–Rh1 pairs at 5.77 Å, none at 5.96 Å and half of the Rh1–Rh2 pairs at 6.92 Å", "energy_meV_per_magnetic_atom": 0.1}, {"order": "spins opposed in none of the Rh1–Rh2 pairs at 2.64 Å, none of the Rh1–Rh1 pairs at 5.77 Å, none at 5.96 Å and all of the Rh1–Rh2 pairs at 6.92 Å", "energy_meV_per_magnetic_atom": 0.2}, {"order": "spins opposed in all of the Rh1–Rh2 pairs at 2.64 Å, all of the Rh1–Rh1 pairs at 5.77 Å, half at 5.96 Å and none of the Rh1–Rh2 pairs at 6.92 Å (0.2 to 0.8 μB on Rh)", "energy_meV_per_magnetic_atom": 81}]}, "ground_state": {"method": "r²SCAN", "program": "dft", "energy_above_hull_meV_per_atom": 0}, "notes_on_the_results": {"notes": ["By their coarse meshes of k-points, the list's energies can be several meV off.", "The magnetic order is undecided, since the lowest states are too close to rank with confidence. One of them has opposed spins and no net moment, and the values are for another.", "This is the lowest state found from 44 collinear starts. The list's distances and energies, per Rh, are from rougher runs with fewer k-points, on the structure relaxed from parallel spins. The list leaves out further states, from +0.6 up.", "Without a U, the gap in r²SCAN of a compound with moments on an open d shell can be several times too narrow.", "The ground state leaves out spin–orbit coupling, which is strong on Rh, and can change or remove the moments, and with them the order and any gap."]}}